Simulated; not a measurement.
{"property": "local vibrational modes of a defect", "host": "α-quartz SiO₂", "formula": "SiO2", "defect": "an interstitial Na", "symbol": "Na_i", "charge": "+1", "space_group_of_the_host": "P3_221", "series": ["Local modes of an interstitial atom in α-quartz SiO₂", "Local modes of Na_i in α-quartz SiO₂, by charge", "Local modes of Na_i(+1) across hosts"], "method": "Every value is calculated by DFT, and not measured, in the plane-wave PAW program VASP 6.6.1, and is in the meta-GGA r²SCAN unless it's under another method's name. The cell has 72 sites, on the lattice of r²SCAN in our DFT code, with one mean-value k-point, a cutoff of 500 eV and the PAW files Na_pv, O_GW_new and Si. Its charge has a uniform background, and its forces no correction for that. Each run began with a rough one in PBEsol, from neutral atoms, whose mismatch in charge can set off a BRMIX warning there. The form and spin that it starts from were the lowest at this charge in HSE06, in a search of many sites, shapes and spins in our DFT code, on an earlier build, in which this charge is stable for some Fermi levels. That leaves out states whose carrier spreads into the host's bands. Such a search misses a lower form in about 4% of cases. r²SCAN relaxed that start, and moved the light atom (Na#1) by ±0.02 Å along three axes. The other force constants began as the perfect supercell's in r²SCAN, with guessed springs for new bonds. Those that a local mode needs were then calculated, by further moves along it, until at least 95% of it lay along calculated moves. That analysis is by our own code. To compare methods, the screened hybrid HSE06 and the GGAs PBEsol and RPBE were each set to relax the defect in that cell, and to move one light atom there along its stiffest axis. All keep that one lattice. Each method's own would change its values. There is no dispersion term, spin–orbit coupling, temperature or zero-point expansion of the lattice.", "lab_check": "For modes of heavier atoms, r²SCAN passed a check against 45 measured lines in semiconductors, with none in an oxide. It found no mode for one. Its harmonic values of the rest were 2.0% off on average and 9% at worst, and its changes between defects in one host were 8% off, with the right sign in 269 of the 270 that were over 3%. HSE06 was about 2% off, and PBEsol and RPBE 3 to 4% too low. Over both H and heavier atoms, 45 isotope shifts were 4.6% off. Most of the measured lines were read in abstracts, reviews and tables, and no mode in a gap of the host's bands was among them.", "known_error": "In 95 defects in oxides, nitrides and other crystals with wide gaps, a cell of about twice this size changed local modes by 0.5% on average and 2.6% at most, but for one that relaxed otherwise. A 2×2×2 k-mesh changed those of about 120 defects by 0.2% on average and 3% at most. Harder PAW files at 950 eV changed 115 defects' modes by 0.5% on average and 7% at most. Moving every atom changed three defects' by at most 0.2%. A mode near a band's edge can count as local in one cell and not in another, and one can be missed if it's weakly localised, above all in a gap, or if it lies mostly on a displaced neighbour. Under 1,000 cm⁻¹ HSE06's values, which come from its forces, are now and then rough. ", "definitions": "A local mode here lies outside the perfect crystal's phonon bands (over 1% above their top, or in a gap and 2.5% clear of them), and has at least 30% of its kinetic energy on the light atoms and their neighbours. The defect's other atoms may have modes of their own, which are given apart, and only where they were calculated and lie over 2% above the bands. The point group is that of the atoms within about 3 Å of the defect, to 0.05 Å. Modes that it makes degenerate are given as one, at their mean, since the cell's shape and its k-points can split them, and can lower the point group too. Wavenumbers are harmonic unless they're called anharmonic, and are for each element's commonest isotope. Whether a mode shows in infrared absorption or Raman scattering isn't calculated. A light atom's force constants and own wavenumbers are with every other atom held, along its three principal axes, and aren't lines of a spectrum. Its quartiles are those of the wavenumbers among which its kinetic energy along that axis is shared once all atoms move. Inside the host's bands these are rough, since they rest mostly on the perfect crystal's force constants, and are no sharp lines. A small v is a vacancy.", "structure_in_r²SCAN": {"shape": "One Na lies between the sites, with 6 O at 2.16 to 2.45 Å and 1 Si at 2.79 Å.", "point_group": "C1, but within 0.15 Å of C2", "atoms_Å": {"Na#1": "0.000 0.000 0.000", "O#2": "-1.923 -0.945 0.282", "O#3": "1.791 1.182 -0.306", "O#4": "1.462 -1.072 -1.531", "O#5": "0.175 -1.865 1.488", "O#6": "0.405 1.538 1.835", "O#7": "-1.526 0.447 -1.858"}, "largest_force_left_eV/Å": 0.01}, "electrons_in_r²SCAN": {"net_spin_μB": 0, "least_gap_within_one_spin_at_the_k_point_eV": 7.04, "energies_of_other_net_spins_above_it_unrelaxed_eV": {"2 μB": 7.05}}, "top_of_the_host's_phonon_bands_in_r²SCAN": "1226 cm⁻¹, from the force constants of a perfect cell of 144 sites. Those lack the long-range field of the longest longitudinal optical waves, which may lie higher, or in a gap. Without that field a gap among the optical bands can also close, and a mode in it then isn't listed.", "local_modes": "In r²SCAN none was found about Na#1, whose motion is shared among the host's own modes, or only weakly localised.", "light_atoms_in_r²SCAN": [{"atom": "Na#1", "neighbours_Å": {"O#2": 2.161, "O#3": 2.167, "O#4": 2.373, "O#5": 2.393, "O#6": 2.428, "O#7": 2.446}, "principal_axes": [{"axis": "-0.87 -0.49 0.11", "force_constant_eV/Å²": 13.5, "own_wavenumber_cm⁻¹": 399, "quartiles_cm⁻¹": [310, 380, 490]}, {"axis": "-0.45 0.86 0.26", "force_constant_eV/Å²": 2.51, "own_wavenumber_cm⁻¹": 172, "quartiles_cm⁻¹": [110, 170, 200]}, {"axis": "0.23 -0.18 0.96", "force_constant_eV/Å²": 1.91, "own_wavenumber_cm⁻¹": 150, "quartiles_cm⁻¹": [100, 140, 160]}]}], "own_wavenumber_of_Na#1_along_its_stiffest_axis": {"by_method_cm⁻¹": {"r²SCAN": 399, "HSE06": 394, "PBEsol": 385, "RPBE": 395}, "methods'_range_as_%_of_their_mean": 3.7}, "bonds_by_method_Å": {"mean from Na#1 to O#2 and O#3": {"r²SCAN": 2.164, "HSE06": 2.164, "PBEsol": 2.17, "RPBE": 2.175}}, "host_crystal": {"primitive_cell_Å": ["4.9192 0.0000 0.0000", "-2.4596 4.2602 0.0000", "0.0000 0.0000 5.4160"], "supercell_matrices": {"72 sites": [[-1, -2, -1], [1, 2, -1], [2, 0, -1]]}}, "run_times": ["r²SCAN relaxation, force constants and local modes, in VASP, in the small cell (73 atoms): 957 s on 16 vCPUs (AMD EPYC).", "HSE06 relaxation and displacements, in VASP, in the small cell (73 atoms): 2,107 s on 16 vCPUs (AMD EPYC).", "PBEsol relaxation and displacements, in VASP, in the small cell (73 atoms): 221 s on 16 vCPUs (Intel Xeon).", "RPBE relaxation and displacements, in VASP, in the small cell (73 atoms): 293 s on 16 vCPUs (AMD EPYC).", "r²SCAN single point at another spin, in VASP, in the small cell (73 atoms): 143 s on 16 vCPUs (AMD EPYC)."]}